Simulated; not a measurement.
{"formula": "BaTiV2O8", "space_group": "C2/m", "property": "effective masses", "method": {"name": "r²SCAN without spin–orbit coupling or phonons, as the bare bands' conductivity masses, averaged over each edge's carriers at 300 K", "program": "The DFT code and BoltzTraP2 26.3.1", "known_error": "In our tests against HSE06 with spin–orbit coupling, r²SCAN's mean masses were 8% off for the electrons of 12 semiconductors and 13% off for the holes of nine, which were mostly too light."}, "notes": ["A carrier's mass is the harmonic mean over directions.", "The distance to the next band is the least at one k-point, among the states within 0.1 eV of the edge.", "Coordinates of k are in the reciprocal axes of the conventional cell.", "The remaining notes are on the crystal's structure and ground state.", "In our tests on thirteen oxides of pentavalent V, the gap in r²SCAN was from 13% narrower than the measured one to 30% wider, and more often wider."], "values": {"electron_mass_mₑ": 1.3, "electron_masses_by_direction_mₑ": {"along b": 0.71, "at 2° from the normal to the bc plane": 1.2, "at 2° from c": 6.6}, "electron_density_of_states_mass_mₑ": 1.6, "effective_density_of_conduction_states_at_300_K_per_cm3": 4.9e+19, "conduction_bottom_at": "Γ", "distance_to_the_next_conduction_band_eV": 0.41, "hole_mass_mₑ": 2.9, "hole_masses_by_direction_mₑ": {"along b": 1.4, "at 12° from [10−1]": 4.2, "at 20° from [101]": 12}, "hole_density_of_states_mass_mₑ": 4.7, "effective_density_of_valence_states_at_300_K_per_cm3": 2.5e+20, "valence_top_at": "near k = (0.2, 0, −0.36)", "distance_to_the_next_valence_band_eV": 0.13}, "structure": {"cell": {"a": 8.729, "b": 5.576, "c": 7.579, "beta": 93.56}, "sites": [["Ba", "2a", 0, 0, 0], ["Ti", "2c", 0, 0, 0.5], ["V", "4i", 0.369, 0, 0.7093], ["O", "4i", 0.2172, 0, 0.5583], ["O", "4i", 0.3131, 0, 0.9141], ["O", "8j", 0.0224, 0.2419, 0.3158]], "relaxed_in": "r²SCAN", "starting_structure": "a guess, made by putting other elements into another crystal's structure, and relaxing or resizing it with learned potentials"}, "ground_state": {"method": "r²SCAN", "program": "dft", "energy_above_hull_meV_per_atom": 0, "magnetic_order": "none"}, "run_times": {"this_property": ["r²SCAN single point with band energies, 2 runs (12 atoms, 48 k-points): 8 s (bands at 1 k-point) and 14 s (bands at 82 k-points) on 4 vCPUs (AMD EPYC).", "r²SCAN single point with band energies, 4 runs (12 atoms, 48 k-points): from 12 s (bands at 287 k-points) to 15 s (bands at 320 k-points) on 16 vCPUs (AMD EPYC), summing to 53 s.", "BoltzTraP2, band interpolation and Boltzmann transport (12 atoms, 4 bands, 599 irreducible k-points): 8 s on 4 vCPUs (AMD EPYC).", "Together these used 16 vCPU-minutes."]}}